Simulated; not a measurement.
{"material": "Fd-3m MgAl₂O₄(111) on C2/c SnNb₂O₆(100)", "family": "junctions of semiconductors and insulators", "design": {"substrate": "SnNb2O6", "film": "MgAl2O4", "fit": 1}, "method": "One abrupt interface between two stoichiometric slabs in vacuum, at 0 K, with the film strained to the substrate. Indices are on the axes of each space group's standard setting. Each crystal was relaxed beforehand in r²SCAN+rVV10 in VASP. The learned potential PET-MAD ranked its faces and endings, and with D3 chose the arrangement, and but for magnetic metals and some other magnets set the film's thinning and inner displacements and each slab's far face, which DFT holds as they are. r²SCAN+rVV10 in our DFT code (PAW, 480 eV, dipole correction) relaxed up to 6 Å on each side of the interface, and the same atoms of each slab alone, for up to three pairs of endings. The values are those of the pair with the highest work of separation less the cost of its two cuts, which is the potential's less what the bare slabs gain in DFT. Band edges are those of the unstrained bulk crystals in HSE06, plus any spin–orbit shift from r²SCAN in VASP, lined up by the atoms' potentials in each slab's middle, and followed to the interface along any field there.", "check_against_measurements": {"summary": "The valence offsets were compared with published measurements on 103 pairs, whatever face was measured, and the conduction offsets on 40, many of them derived from measured gaps. They were 0.91 and 0.93 eV off (root mean square). Half of the valence offsets were within 0.38 eV, but 19 missed by over 1 eV, and the worst by 3.9 eV. Sorted afterwards, those with a face that is said to be made neutral by a partly filled plane, or with a warning of a field, did no better than predicting no change, and those with a gap of over 6 eV were about 1.2 eV off. The work and the dipole are unchecked. About a fifth of the library was added after this comparison: most of its magnets, ordered alloys and semimetals, every crystal of over 24 atoms, and those with Pr, Nd or a noble gas.", "properties": {"valence offset": {"bar": "missed, with a mean error in a change of 0.92 eV, against a bar of 0.35 and 1.76 for predicting no change", "least_change_taken_as_resolved": "0.95 eV"}, "conduction offset": {"bar": "missed, with a mean error in a change of 0.70 eV, against a bar of 0.35 and 1.42 for predicting no change", "least_change_taken_as_resolved": "0.95 eV"}}}, "known_limit": "Our DFT code often warns that a k-mesh, which is shifted off Γ, lacks the crystal's symmetry. For 107 bulk crystals with that warning, the HSE06 gaps were within 0.1 eV of VASP's. Its effect on the slabs is untested.", "warnings": ["Nothing tests how far the two crystals would react in time, or whether this interface could be grown. Other faces, endings or oxygen contents can give very different values."], "caution": "Some of these results are doubtful; see the notes after them.", "substrate": {"formula": "SnNb2O6", "space_group": "C2/c", "lattice_lengths_A": [17.081, 4.876, 5.55], "face": "(100)", "cells_in_the_ending": 1, "outer_planes_before_relaxing": "Sn, O₂ at 1.2 Å, O₂ at 2.4 Å, Nb₂ at 2.9 Å (the cut goes through a plane of Sn₂, and leaves it partly filled, with Sn)", "on_the_relaxed_bare_face": "each element's outermost atom lies at a depth of 0.0 Å for Sn, 0.8 Å for O and 2.4 Å for Nb", "hse06_gap_eV": 2.48, "r2scan_rvv10_gap_without_spin_orbit_coupling_eV": 1.91, "spin_orbit_coupling_included": true, "bare_ionisation_energy_eV": 5.57, "bare_electron_affinity_eV": 3.09}, "film": {"formula": "MgAl2O4", "space_group": "Fd-3m", "lattice_lengths_A": [8.062, 8.062, 8.062], "face": "(111)", "cells_in_the_ending": 2, "outer_planes_before_relaxing": "Al, Mg₂ at 0.6 Å, O₈ at 1.3 Å, Al₆ at 2.3 Å", "on_the_relaxed_bare_face": "each element's outermost atom lies at a depth of 0.0 Å for Al, 0.3 Å for Mg and 0.7 Å for O", "note": "The lattice lengths are the unstrained crystal's, and the bare levels the strained film's.", "hse06_gap_eV": 7.27, "r2scan_rvv10_gap_without_spin_orbit_coupling_eV": 6.22, "spin_orbit_coupling_included": false, "bare_ionisation_energy_eV": 5.13, "bare_electron_affinity_eV": -2.14}, "fit": "2 cells of MgAl₂O₄(111) on 2 of SnNb₂O₆(100), with [1-10] along [001], in 54.1 Å² and 220 atoms; the film is strained by −1.2% and −2.6% in the plane and +1.0% along its normal", "values": {"valence_offset_eV": -1.86, "conduction_offset_eV": 2.93, "work_of_separation_J_per_m2": 2.57, "shortest_distance_across_A": 1.72, "interface_dipole_eV": -2.3, "alignment": "straddling (type I), with the lower conduction edge in SnNb₂O₆ and the higher valence edge in SnNb₂O₆"}, "standard_errors": {"valence_offset_eV": 0.12, "conduction_offset_eV": 0.12, "interface_dipole_eV": 0.12}, "definitions": {"valence_offset_eV": "The film's valence edge less the substrate's.", "conduction_offset_eV": "The film's conduction edge less the substrate's.", "work_of_separation_J_per_m2": "The energy to part the interface into two relaxed slabs, with the film still strained.", "shortest_distance_across_A": "The shortest distance between an atom of the substrate and one of the film.", "interface_dipole_eV": "How far joining raises the film's levels against the substrate's, from where a common vacuum level puts them.", "standard_errors": "Rough allowances for tied endings, a field in a slab, charge in r²SCAN's bands or a semimetal's gap on the k-mesh. They aren't statistical, and leave out the method's own error."}, "search": ["the learned potential PET-MAD, with D3's dispersion, relaxed 32 placings, and has a work of separation of 2.57 J/m² for this one", "SnNb₂O₆ ends, before relaxing and in one cell of its face, in Sn, O₂ at 1.2 Å, O₂ at 2.4 Å, Nb₂ at 2.9 Å (the cut goes through a plane of Sn₂, and leaves it partly filled, with Sn)", "MgAl₂O₄(111) is made neutral by a partly filled outer plane, and ends, before relaxing and in 2 cells of its face, in Al, Mg₂ at 0.6 Å, O₈ at 1.3 Å, Al₆ at 2.3 Å"], "other_endings": [], "bonding": "shortest distance across 1.72 Å (Al–O, the film's atom first); contacts within 1.17 times their covalent radii and 0.7 Å of both atoms' shortest: Al–O 1.8 per nm² at 1.72 Å, Mg–O 3.7 per nm² at 1.97–2.01 Å, O–Sn 5.5 per nm² at 2.15–2.19 Å", "structure": {"cell_A": [[0.0, 5.55, 0.0], [-9.753, 0.0, 0.0], [0.0, 0.0, 57.6]], "symbols": "Sn O O O O Nb Nb O O O O Nb Nb O O O O Sn Sn O O O O Nb Nb O O O O Nb Nb O O O O Sn Sn O O O O Nb Nb O O O O Nb Nb O O O O Sn Sn O O O O Nb Nb O O O O Nb Nb O O O O Sn Sn O O O O Nb Nb O O O O Nb Nb O O O O Sn Sn O O O O Nb Nb O O O O Nb Nb O O O O Sn Al Mg Mg O O O O O O O O Al Al Al Al Al Al O O O O O O O O Mg Mg Al Al Mg Mg O O O O O O O O Al Al Al Al Al Al O O O O O O O O Mg Mg Al Al Mg Mg O O O O O O O O Al Al Al Al Al Al O O O O O O O O Mg Mg Al Al Mg Mg O O O O O O O O Al Al Al Al Al Al O O O O O O O O Mg Mg Al", "substrate_atoms": 108, "positions_from_the_learned_potential_A": [[-3.87, 0.71, 6.76], [-2.9, 4.57, 7.53], [-2.26, 1.7, 7.65], [-4.77, 2.81, 8.7], [-0.08, 0.15, 8.61], [-3.61, 4.15, 9.16], [-1.34, 1.46, 9.2], [-2.69, 0.39, 10.09], [-2.16, 3.18, 10.06], [-4.62, 4.39, 11.07], [-0.28, 1.6, 11.13], [-3.71, 0.62, 11.97], [-1.17, 3.4, 11.97], [-2.64, 2.05, 12.43], [-2.24, 4.83, 12.43], [-4.49, 0.19, 13.62], [-0.39, 2.97, 13.62], [-1.14, 1.09, 14.86], [-3.74, 3.86, 14.86], [-0.39, 4.76, 16.1], [-4.49, 1.98, 16.1], [-2.24, 2.9, 17.3], [-2.64, 0.12, 17.3], [-1.17, 4.33, 17.75], [-3.71, 1.55, 17.75], [-0.31, 0.59, 18.6], [-4.57, 3.37, 18.6], [-2.13, 4.51, 19.66], [-2.75, 1.73, 19.66], [-1.27, 0.77, 20.51], [-3.61, 3.55, 20.51], [-0.2, 2.2, 20.96], [-4.67, 4.98, 20.96], [-2.05, 0.34, 22.16], [-2.83, 3.12, 22.16], [-3.58, 1.24, 23.4], [-1.3, 4.01, 23.4], [-2.83, 4.91, 24.64], [-2.05, 2.13, 24.64], [-4.67, 3.05, 25.83], [-0.2, 0.27, 25.83], [-3.57, 4.48, 26.28], [-1.32, 1.7, 26.31], [-2.76, 0.75, 27.1], [-2.14, 3.52, 27.12], [-4.52, 4.7, 28.24], [-0.36, 1.86, 28.25], [-3.69, 0.88, 29.22], [-1.2, 3.67, 29.12], [-2.74, 2.43, 29.49], [-2.22, 5.19, 29.5], [-4.53, 0.65, 30.81], [-0.5, 3.45, 30.79], [-3.68, 3.77, 31.98], [-8.75, 0.71, 6.76], [-7.78, 4.57, 7.53], [-7.14, 1.7, 7.65], [-9.64, 2.81, 8.7], [-4.96, 0.15, 8.61], [-8.49, 4.15, 9.16], [-6.22, 1.46, 9.2], [-7.57, 0.39, 10.09], [-7.04, 3.18, 10.06], [-9.5, 4.39, 11.07], [-5.16, 1.6, 11.13], [-8.58, 0.62, 11.97], [-6.05, 3.4, 11.97], [-7.52, 2.05, 12.43], [-7.11, 4.83, 12.43], [-9.37, 0.19, 13.62], [-5.26, 2.97, 13.62], [-6.02, 1.09, 14.86], [-8.61, 3.86, 14.86], [-5.26, 4.76, 16.1], [-9.37, 1.98, 16.1], [-7.11, 2.9, 17.3], [-7.52, 0.12, 17.3], [-6.05, 4.33, 17.75], [-8.58, 1.55, 17.75], [-5.18, 0.59, 18.6], [-9.45, 3.37, 18.6], [-7.01, 4.51, 19.66], [-7.62, 1.73, 19.66], [-6.14, 0.77, 20.51], [-8.48, 3.55, 20.51], [-5.08, 2.2, 20.96], [-9.55, 4.98, 20.96], [-6.93, 0.34, 22.16], [-7.7, 3.12, 22.16], [-8.46, 1.24, 23.4], [-6.17, 4.01, 23.4], [-7.7, 4.91, 24.64], [-6.93, 2.13, 24.64], [-9.55, 3.05, 25.83], [-5.08, 0.27, 25.83], [-8.53, 4.49, 26.28], [-6.14, 1.7, 26.27], [-7.62, 0.76, 27.18], [-7.0, 3.54, 27.13], [-9.47, 4.65, 28.23], [-5.21, 1.89, 28.22], [-8.61, 0.88, 29.02], [-5.93, 3.62, 28.86], [-7.62, 2.39, 29.42], [-7.15, 5.03, 29.51], [-9.13, 0.69, 30.85], [-5.63, 3.31, 30.73], [-7.67, 3.72, 31.24], [-6.97, 3.68, 50.84], [-0.56, 3.68, 50.46], [-5.18, 0.91, 50.47], [-1.3, 5.15, 49.74], [-8.47, 3.69, 50.01], [-1.3, 2.22, 49.75], [-6.23, 2.39, 50.01], [-3.59, 0.91, 49.7], [-6.23, 4.98, 50.02], [-3.74, 3.68, 49.71], [-8.57, 0.91, 49.71], [-7.84, 5.14, 48.73], [-5.22, 3.68, 48.71], [-7.84, 2.24, 48.72], [-2.85, 2.29, 48.82], [-0.5, 0.91, 48.85], [-2.85, 5.08, 48.82], [-6.96, 3.69, 47.92], [-2.06, 0.91, 47.75], [-9.28, 2.18, 47.59], [-2.31, 3.68, 47.59], [-9.28, 5.2, 47.59], [-4.49, 4.93, 47.59], [-7.1, 0.91, 47.62], [-4.49, 2.44, 47.59], [-0.53, 3.69, 46.98], [-5.32, 0.91, 46.93], [-3.72, 3.69, 46.4], [-8.63, 0.91, 46.38], [-6.98, 3.69, 45.91], [-2.11, 0.91, 45.87], [-7.9, 5.21, 45.15], [-5.19, 3.69, 45.15], [-7.89, 2.16, 45.15], [-3.02, 2.44, 45.15], [-0.32, 0.91, 45.15], [-3.02, 4.94, 45.15], [-0.5, 3.69, 45.01], [-5.38, 0.91, 45.01], [-4.56, 5.07, 44.03], [-2.12, 3.68, 44.04], [-4.56, 2.3, 44.03], [-9.43, 2.3, 44.03], [-6.99, 0.91, 44.04], [-9.43, 5.07, 44.03], [-3.74, 3.69, 43.06], [-8.61, 0.91, 43.06], [-6.09, 2.16, 42.92], [-8.79, 3.69, 42.92], [-6.09, 5.21, 42.92], [-1.22, 4.94, 42.92], [-3.92, 0.91, 42.92], [-1.22, 2.44, 42.92], [-7.01, 3.69, 42.24], [-2.13, 0.91, 42.24], [-0.49, 3.69, 41.69], [-5.37, 0.91, 41.69], [-3.73, 3.69, 41.13], [-8.61, 0.91, 41.13], [-4.65, 5.21, 40.45], [-1.94, 3.69, 40.45], [-4.64, 2.16, 40.45], [-9.52, 2.44, 40.45], [-6.82, 0.91, 40.45], [-9.52, 4.94, 40.45], [-7.0, 3.69, 40.31], [-2.13, 0.91, 40.31], [-1.3, 5.07, 39.34], [-8.62, 3.68, 39.34], [-1.31, 2.3, 39.34], [-6.18, 2.3, 39.34], [-3.74, 0.91, 39.34], [-6.18, 5.07, 39.34], [-0.49, 3.69, 38.36], [-5.36, 0.91, 38.36], [-2.84, 2.16, 38.22], [-5.54, 3.69, 38.22], [-2.84, 5.21, 38.22], [-7.72, 4.94, 38.22], [-0.67, 0.91, 38.22], [-7.72, 2.44, 38.22], [-3.75, 3.68, 37.52], [-8.64, 0.91, 37.51], [-7.0, 3.68, 36.99], [-2.14, 0.91, 37.0], [-0.51, 3.68, 36.43], [-5.37, 0.91, 36.42], [-1.41, 5.22, 35.81], [-8.47, 3.67, 35.77], [-1.4, 2.15, 35.8], [-6.29, 2.42, 35.73], [-3.59, 0.92, 35.79], [-6.3, 4.94, 35.74], [-3.8, 3.69, 35.6], [-8.62, 0.91, 35.55], [-7.82, 5.03, 34.64], [-5.38, 3.69, 34.6], [-7.81, 2.32, 34.63], [-2.95, 2.28, 34.62], [-0.59, 0.9, 34.68], [-2.95, 5.1, 34.64], [-7.01, 3.68, 33.66], [-2.13, 0.91, 33.69], [-9.4, 2.18, 33.52], [-2.24, 3.7, 33.66], [-9.41, 5.15, 33.55], [-4.54, 5.0, 33.54], [-7.19, 0.9, 33.31], [-4.51, 2.43, 33.51], [-0.6, 3.66, 32.73], [-5.32, 0.95, 32.62], [-8.79, 0.87, 32.51]], "relaxed_positions_A": [[-3.87, 0.71, 6.76], [-2.9, 4.57, 7.53], [-2.26, 1.7, 7.65], [-4.77, 2.81, 8.7], [-0.08, 0.15, 8.61], [-3.61, 4.15, 9.16], [-1.34, 1.46, 9.2], [-2.69, 0.39, 10.09], [-2.16, 3.18, 10.06], [-4.62, 4.39, 11.07], [-0.28, 1.6, 11.13], [-3.71, 0.62, 11.97], [-1.17, 3.4, 11.97], [-2.64, 2.05, 12.43], [-2.24, 4.83, 12.43], [-4.49, 0.19, 13.62], [-0.39, 2.97, 13.62], [-1.14, 1.09, 14.86], [-3.74, 3.86, 14.86], [-0.39, 4.76, 16.1], [-4.49, 1.98, 16.1], [-2.24, 2.9, 17.3], [-2.64, 0.12, 17.3], [-1.17, 4.33, 17.75], [-3.71, 1.55, 17.75], [-0.31, 0.59, 18.6], [-4.57, 3.37, 18.6], [-2.13, 4.51, 19.66], [-2.75, 1.73, 19.66], [-1.27, 0.77, 20.51], [-3.61, 3.55, 20.51], [-0.2, 2.2, 20.96], [-4.67, 4.98, 20.96], [-2.05, 0.34, 22.16], [-2.83, 3.12, 22.16], [-3.58, 1.24, 23.4], [-1.3, 4.01, 23.4], [-2.83, 4.91, 24.64], [-2.05, 2.13, 24.64], [-4.67, 3.05, 25.83], [-0.2, 0.27, 25.83], [-3.58, 4.48, 26.28], [-1.31, 1.7, 26.32], [-2.76, 0.75, 27.1], [-2.14, 3.52, 27.11], [-4.52, 4.69, 28.23], [-0.35, 1.86, 28.24], [-3.69, 0.87, 29.21], [-1.19, 3.65, 29.13], [-2.72, 2.41, 29.47], [-2.22, 5.18, 29.49], [-4.55, 0.66, 30.79], [-0.5, 3.42, 30.79], [-3.67, 3.72, 32.03], [-8.75, 0.71, 6.76], [-7.78, 4.57, 7.53], [-7.14, 1.7, 7.65], [-9.64, 2.81, 8.7], [-4.96, 0.15, 8.61], [-8.49, 4.15, 9.16], [-6.22, 1.46, 9.2], [-7.57, 0.39, 10.09], [-7.04, 3.18, 10.06], [-9.5, 4.39, 11.07], [-5.16, 1.6, 11.13], [-8.58, 0.62, 11.97], [-6.05, 3.4, 11.97], [-7.52, 2.05, 12.43], [-7.11, 4.83, 12.43], [-9.37, 0.19, 13.62], [-5.26, 2.97, 13.62], [-6.02, 1.09, 14.86], [-8.61, 3.86, 14.86], [-5.26, 4.76, 16.1], [-9.37, 1.98, 16.1], [-7.11, 2.9, 17.3], [-7.52, 0.12, 17.3], [-6.05, 4.33, 17.75], [-8.58, 1.55, 17.75], [-5.18, 0.59, 18.6], [-9.45, 3.37, 18.6], [-7.01, 4.51, 19.66], [-7.62, 1.73, 19.66], [-6.14, 0.77, 20.51], [-8.48, 3.55, 20.51], [-5.08, 2.2, 20.96], [-9.55, 4.98, 20.96], [-6.93, 0.34, 22.16], [-7.7, 3.12, 22.16], [-8.46, 1.24, 23.4], [-6.17, 4.01, 23.4], [-7.7, 4.91, 24.64], [-6.93, 2.13, 24.64], [-9.55, 3.05, 25.83], [-5.08, 0.27, 25.83], [-8.54, 4.5, 26.28], [-6.14, 1.69, 26.28], [-7.61, 0.75, 27.18], [-7.01, 3.53, 27.13], [-9.46, 4.65, 28.22], [-5.21, 1.88, 28.21], [-8.6, 0.87, 29.04], [-5.95, 3.62, 28.87], [-7.62, 2.38, 29.45], [-7.16, 5.03, 29.51], [-9.15, 0.67, 30.84], [-5.62, 3.31, 30.73], [-7.62, 3.71, 31.31], [-6.97, 3.67, 50.87], [-0.56, 3.67, 50.48], [-5.19, 0.9, 50.49], [-1.3, 5.13, 49.77], [-8.47, 3.67, 50.03], [-1.3, 2.2, 49.77], [-6.23, 2.37, 50.03], [-3.59, 0.89, 49.73], [-6.23, 4.97, 50.04], [-3.74, 3.67, 49.74], [-8.57, 0.9, 49.73], [-7.84, 5.12, 48.75], [-5.22, 3.67, 48.73], [-7.84, 2.22, 48.74], [-2.85, 2.28, 48.85], [-0.51, 0.89, 48.87], [-2.85, 5.06, 48.85], [-6.96, 3.67, 47.94], [-2.06, 0.89, 47.77], [-9.28, 2.16, 47.61], [-2.31, 3.67, 47.61], [-9.28, 5.18, 47.61], [-4.49, 4.91, 47.61], [-7.1, 0.9, 47.64], [-4.49, 2.43, 47.61], [-0.53, 3.67, 47.0], [-5.32, 0.89, 46.95], [-3.72, 3.67, 46.42], [-8.63, 0.9, 46.4], [-6.98, 3.67, 45.93], [-2.11, 0.89, 45.89], [-7.9, 5.19, 45.17], [-5.2, 3.67, 45.17], [-7.9, 2.14, 45.17], [-3.02, 2.42, 45.17], [-0.32, 0.89, 45.17], [-3.02, 4.92, 45.17], [-0.5, 3.67, 45.03], [-5.38, 0.89, 45.03], [-4.56, 5.06, 44.06], [-2.12, 3.67, 44.06], [-4.56, 2.28, 44.06], [-9.43, 2.28, 44.06], [-7.0, 0.89, 44.06], [-9.43, 5.06, 44.06], [-3.74, 3.67, 43.08], [-8.61, 0.89, 43.08], [-6.09, 2.14, 42.94], [-8.8, 3.67, 42.94], [-6.1, 5.19, 42.94], [-1.22, 4.92, 42.94], [-3.92, 0.9, 42.94], [-1.22, 2.42, 42.94], [-7.01, 3.67, 42.26], [-2.13, 0.89, 42.26], [-0.49, 3.67, 41.71], [-5.37, 0.89, 41.71], [-3.73, 3.67, 41.15], [-8.61, 0.89, 41.15], [-4.65, 5.19, 40.47], [-1.94, 3.67, 40.48], [-4.64, 2.14, 40.47], [-9.52, 2.42, 40.47], [-6.82, 0.89, 40.48], [-9.52, 4.92, 40.47], [-7.0, 3.67, 40.34], [-2.13, 0.89, 40.34], [-1.31, 5.06, 39.36], [-8.62, 3.67, 39.36], [-1.31, 2.28, 39.36], [-6.18, 2.28, 39.36], [-3.74, 0.89, 39.36], [-6.18, 5.06, 39.36], [-0.49, 3.67, 38.38], [-5.36, 0.89, 38.38], [-2.84, 2.14, 38.24], [-5.54, 3.67, 38.24], [-2.85, 5.19, 38.25], [-7.72, 4.92, 38.24], [-0.67, 0.9, 38.24], [-7.72, 2.42, 38.25], [-3.75, 3.67, 37.55], [-8.64, 0.89, 37.54], [-7.0, 3.66, 37.01], [-2.13, 0.9, 37.03], [-0.5, 3.67, 36.46], [-5.37, 0.89, 36.45], [-1.41, 5.2, 35.82], [-8.47, 3.66, 35.77], [-1.4, 2.14, 35.81], [-6.29, 2.4, 35.74], [-3.59, 0.9, 35.8], [-6.3, 4.92, 35.74], [-3.8, 3.67, 35.62], [-8.61, 0.89, 35.56], [-7.81, 5.01, 34.65], [-5.38, 3.67, 34.62], [-7.81, 2.3, 34.64], [-2.94, 2.26, 34.65], [-0.59, 0.88, 34.7], [-2.95, 5.08, 34.66], [-7.01, 3.66, 33.65], [-2.13, 0.89, 33.7], [-9.4, 2.16, 33.52], [-2.23, 3.68, 33.68], [-9.41, 5.13, 33.55], [-4.53, 4.97, 33.54], [-7.19, 0.88, 33.3], [-4.51, 2.4, 33.52], [-0.6, 3.64, 32.75], [-5.31, 0.92, 32.63], [-8.8, 0.86, 32.51]], "largest_force_eV_per_A": 0.019}, "notes_on_the_results": {"warnings": ["SnNb₂O₆'s bare levels, and so the dipole, are those of its partly filled plane, and may be far from a real surface's. So may the line-up, where the crystals hardly bond.", "The slab of MgAl₂O₄ carries a field, by which its levels are put 0.82 eV lower at the interface than in its middle. The values are less sure for that.", "Alone, the slab of MgAl₂O₄ has states deep in its gap, as a face that isn't fully reconstructed does. Its bare levels, the dipole and the work may therefore be far from a real surface's, and so may the line-up where the crystals hardly bond.", "The joined cell has next to no gap in r²SCAN, so the offsets depend on how the states there are filled.", "The joined cell has rearranged, moving an atom of Sn in SnNb₂O₆ by 1.3 Å, and another search could end elsewhere.", "The crystals have begun to react or mix, and the values include that. These atoms have lost at least half of their shortest bonds to their own crystal, and are bonded to the other: 1 O of SnNb₂O₆ (from Sn to Mg) and 1 Sn of SnNb₂O₆ (from O to O)."]}, "run_times": ["structure search with the learned potential PET-MAD and D3 (220 atoms): 703 s on 16 vCPUs (AMD EPYC).", "r²SCAN+rVV10 potentials and edges of a bulk crystal in our DFT code, 2 runs (14 to 18 atoms): 4 to 25 s each on 16 vCPUs (AMD EPYC, Intel Xeon).", "HSE06 band edges of a bulk crystal in our DFT code (18 atoms): 12 s on 60 vCPUs (AMD EPYC).", "HSE06 band edges of a bulk crystal in our DFT code (14 atoms): 11 s on 16 vCPUs (Intel Xeon).", "r²SCAN+rVV10 relaxation of a slab in our DFT code, 3 runs (108 to 220 atoms): 157 to 1,958 s each on 16 vCPUs (Intel Xeon).", "r²SCAN+rVV10 single point of a slab in our DFT code, 3 runs (108 to 220 atoms): 56 to 587 s each on 16 vCPUs (Intel Xeon)."]}